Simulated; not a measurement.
{"material": "Aea2 Si₂CN₄(100) on F-43m SiC(110)", "family": "junctions of semiconductors and insulators", "design": {"substrate": "SiC", "film": "Si2CN4", "fit": 1}, "method": "One abrupt interface between two stoichiometric slabs in vacuum, at 0 K, with the film strained to the substrate. Indices are on the axes of each space group's standard setting. Each crystal was relaxed beforehand in r²SCAN+rVV10 in VASP. The learned potential PET-MAD ranked its faces and endings, and with D3 chose the arrangement, and but for magnetic metals and some other magnets set the film's thinning and inner displacements and each slab's far face, which DFT holds as they are. r²SCAN+rVV10 in our DFT code (PAW, 480 eV, dipole correction) relaxed up to 6 Å on each side of the interface, and the same atoms of each slab alone, for up to three pairs of endings. The values are those of the pair with the highest work of separation less the cost of its two cuts, which is the potential's less what the bare slabs gain in DFT. Band edges are those of the unstrained bulk crystals in HSE06, plus any spin–orbit shift from r²SCAN in VASP, lined up by the atoms' potentials in each slab's middle, and followed to the interface along any field there.", "check_against_measurements": {"summary": "The valence offsets were compared with published measurements on 103 pairs, whatever face was measured, and the conduction offsets on 40, many of them derived from measured gaps. They were 0.91 and 0.93 eV off (root mean square). Half of the valence offsets were within 0.38 eV, but 19 missed by over 1 eV, and the worst by 3.9 eV. Sorted afterwards, those with a face that is said to be made neutral by a partly filled plane, or with a warning of a field, did no better than predicting no change, and those with a gap of over 6 eV were about 1.2 eV off. The work and the dipole are unchecked. About a fifth of the library was added after this comparison: most of its magnets, ordered alloys and semimetals, every crystal of over 24 atoms, and those with Pr, Nd or a noble gas.", "properties": {"valence offset": {"bar": "missed, with a mean error in a change of 0.92 eV, against a bar of 0.35 and 1.76 for predicting no change", "least_change_taken_as_resolved": "0.95 eV"}, "conduction offset": {"bar": "missed, with a mean error in a change of 0.70 eV, against a bar of 0.35 and 1.42 for predicting no change", "least_change_taken_as_resolved": "0.95 eV"}}}, "known_limit": "Our DFT code often warns that a k-mesh, which is shifted off Γ, lacks the crystal's symmetry. For 107 bulk crystals with that warning, the HSE06 gaps were within 0.1 eV of VASP's. Its effect on the slabs is untested.", "warnings": ["Nothing tests how far the two crystals would react in time, or whether this interface could be grown. Other faces, endings or oxygen contents can give very different values."], "caution": "Some of these results are doubtful; see the notes after them.", "substrate": {"formula": "SiC", "space_group": "F-43m", "lattice_lengths_A": [4.35, 4.35, 4.35], "face": "(110)", "cells_in_the_ending": 1, "outer_planes_before_relaxing": "SiC, SiC at 1.5 Å", "on_the_relaxed_bare_face": "each element's outermost atom lies at a depth of 0.0 Å for C and 0.2 Å for Si", "hse06_gap_eV": 2.22, "r2scan_rvv10_gap_without_spin_orbit_coupling_eV": 1.68, "spin_orbit_coupling_included": false, "bare_ionisation_energy_eV": 6.72, "bare_electron_affinity_eV": 4.5}, "film": {"formula": "Si2CN4", "space_group": "Aea2", "lattice_lengths_A": [5.447, 13.937, 4.835], "face": "(100)", "cells_in_the_ending": 1, "outer_planes_before_relaxing": "SiN, CN₂ at 0.7 Å, SiN at 1.3 Å, SiN at 2.8 Å", "on_the_relaxed_bare_face": "each element's outermost atom lies at a depth of 0.0 Å for N, 0.6 Å for Si and 0.7 Å for C", "note": "The lattice lengths are the unstrained crystal's, and the bare levels the strained film's.", "hse06_gap_eV": 5.77, "r2scan_rvv10_gap_without_spin_orbit_coupling_eV": 4.9, "spin_orbit_coupling_included": false, "bare_ionisation_energy_eV": 7.78, "bare_electron_affinity_eV": 2.01}, "fit": "2 cells of Si₂CN₄(100) on 5 of SiC(110), with [011] along [1-11], in 66.9 Å² and 218 atoms; the film is strained by +4.4% and −4.9% in the plane and −0.6% along its normal", "values": {"valence_offset_eV": -0.69, "conduction_offset_eV": 2.85, "work_of_separation_J_per_m2": 2.34, "shortest_distance_across_A": 1.73, "interface_dipole_eV": 0.37, "alignment": "straddling (type I), with the lower conduction edge in SiC and the higher valence edge in SiC"}, "standard_errors": {}, "definitions": {"valence_offset_eV": "The film's valence edge less the substrate's.", "conduction_offset_eV": "The film's conduction edge less the substrate's.", "work_of_separation_J_per_m2": "The energy to part the interface into two relaxed slabs, with the film still strained.", "shortest_distance_across_A": "The shortest distance between an atom of the substrate and one of the film.", "interface_dipole_eV": "How far joining raises the film's levels against the substrate's, from where a common vacuum level puts them."}, "search": ["the learned potential PET-MAD, with D3's dispersion, relaxed 32 placings, and has a work of separation of 2.34 J/m² for this one", "SiC ends, before relaxing and in one cell of its face, in SiC, SiC at 1.5 Å", "Si₂CN₄ ends, before relaxing and in one cell of its face, in SiN, CN₂ at 0.7 Å, SiN at 1.3 Å, SiN at 2.8 Å"], "other_endings": [], "bonding": "shortest distance across 1.73 Å (N–Si, the film's atom first); contacts within 1.17 times their covalent radii and 0.7 Å of both atoms' shortest: N–Si 3.0 per nm² at 1.73–1.79 Å, Si–C 3.0 per nm² at 1.90–1.93 Å", "structure": {"cell_A": [[-6.152, 4.35, 0.0], [-3.076, -8.701, 0.0], [0.0, 0.0, 50.4]], "symbols": "Si C Si C Si C Si C Si C Si C Si C Si C Si C Si C Si C Si C Si C Si C Si C Si C Si C Si C Si C Si C Si C Si C Si C Si C Si C Si C Si C Si C Si C Si C Si C Si C Si C Si C Si C Si C Si C Si C Si C Si C Si C Si C Si C Si C Si C Si C Si C Si C Si C Si C Si C Si C Si C Si C Si C Si C Si C Si C Si C Si C N Si N C N Si N N Si N C N Si N N Si N C N Si N N Si N C N Si N N Si N C N Si N N Si N C N Si N N Si N C N Si N N Si N C N Si N N Si N C N Si N N Si N C N Si N N Si N C N Si N N Si N C N Si N N Si N C N Si N N Si N C N Si N", "substrate_atoms": 120, "positions_from_the_learned_potential_A": [[-4.62, -2.4, 7.45], [-6.15, -3.22, 7.21], [-6.15, -4.35, 8.68], [-4.62, -1.06, 8.72], [-4.62, -2.18, 10.29], [-6.15, -3.27, 10.26], [-6.15, -4.35, 11.81], [-4.62, -1.08, 11.81], [-4.61, -2.18, 13.34], [-6.15, -3.26, 13.34], [-6.15, -4.35, 14.88], [-4.61, -1.09, 14.88], [-4.61, -2.18, 16.42], [-6.15, -3.26, 16.42], [-6.15, -4.35, 17.96], [-4.61, -1.09, 17.96], [-4.61, -2.18, 19.48], [-6.15, -3.27, 19.49], [-6.16, -4.37, 21.01], [-4.61, -1.08, 20.99], [-4.61, -2.2, 22.53], [-6.12, -3.3, 22.57], [-6.16, -4.58, 23.91], [-4.61, -1.07, 23.92], [-4.62, 1.95, 7.45], [-6.15, 1.13, 7.21], [-6.15, 0.0, 8.68], [-7.69, -5.41, 8.72], [-4.62, 2.17, 10.29], [-6.15, 1.08, 10.26], [-6.15, 0.0, 11.81], [-7.69, -5.43, 11.81], [-4.61, 2.18, 13.34], [-6.15, 1.09, 13.34], [-6.15, 0.0, 14.88], [-4.61, 3.26, 14.88], [-4.61, 2.18, 16.42], [-6.15, 1.09, 16.42], [-6.15, -0.0, 17.96], [-7.69, -5.44, 17.96], [-4.63, 2.18, 19.5], [-6.16, 1.09, 19.52], [-6.16, -0.0, 21.07], [-4.63, 3.26, 21.02], [-4.66, 2.22, 22.63], [-6.16, 1.11, 22.68], [-6.17, -0.26, 24.08], [-7.73, -5.36, 24.07], [-1.54, -2.4, 7.45], [-3.08, -3.22, 7.21], [-3.08, -4.35, 8.68], [-1.54, -1.06, 8.72], [-1.54, -2.18, 10.29], [-3.08, -3.27, 10.26], [-3.08, -4.35, 11.81], [-1.54, -1.08, 11.81], [-1.54, -2.18, 13.34], [-3.08, -3.26, 13.34], [-3.08, -4.35, 14.88], [-1.54, -1.09, 14.88], [-1.54, -2.18, 16.42], [-3.08, -3.26, 16.42], [-3.08, -4.35, 17.96], [-1.54, -1.09, 17.96], [-1.54, -2.18, 19.5], [-3.07, -3.27, 19.49], [-3.05, -4.36, 21.02], [-1.55, -1.08, 21.05], [-1.55, -2.19, 22.6], [-3.07, -3.26, 22.54], [-2.92, -4.31, 24.07], [-1.67, -1.03, 24.14], [-4.62, -6.75, 7.45], [-3.08, 1.13, 7.21], [-3.08, 0.0, 8.68], [-4.62, -5.41, 8.72], [-4.62, -6.53, 10.29], [-3.08, 1.08, 10.26], [-3.08, 0.0, 11.81], [-4.62, -5.43, 11.81], [-4.61, -6.53, 13.34], [-3.08, 1.09, 13.34], [-3.08, 0.0, 14.88], [-4.61, -5.44, 14.88], [-4.61, -6.53, 16.42], [-3.08, 1.09, 16.42], [-3.08, 0.0, 17.96], [-4.61, -5.44, 17.96], [-4.6, -6.52, 19.5], [-3.07, 1.11, 19.47], [-3.08, 0.02, 20.98], [-4.6, -5.43, 21.04], [-4.55, -6.49, 22.59], [-3.07, 1.21, 22.53], [-3.17, -0.15, 23.7], [-4.48, -5.37, 24.22], [-7.69, -2.4, 7.45], [-3.08, -7.57, 7.21], [-3.08, -8.7, 8.68], [-7.69, -1.06, 8.72], [-7.69, -2.18, 10.29], [-3.08, -7.62, 10.26], [-3.08, -8.7, 11.81], [-7.69, -1.08, 11.81], [-7.69, -2.18, 13.34], [-3.08, -7.61, 13.34], [-9.23, -4.35, 14.88], [-7.69, -1.09, 14.88], [-7.69, -2.18, 16.42], [-3.08, -7.61, 16.42], [0.0, 0.0, 17.96], [-7.69, -1.09, 17.96], [-7.69, -2.18, 19.49], [-3.08, -7.61, 19.49], [-0.01, 0.0, 21.03], [-7.68, -1.12, 21.03], [-7.69, -2.21, 22.61], [-3.1, -7.63, 22.58], [-0.04, -0.03, 24.1], [-7.71, -1.11, 24.01], [-1.07, -1.47, 43.19], [-0.15, -0.29, 42.59], [-7.71, -4.63, 42.51], [-6.56, -5.04, 42.47], [-3.86, -1.0, 42.42], [-2.3, -1.71, 42.08], [-4.07, -7.73, 41.8], [-1.86, -1.18, 40.45], [-1.68, 0.5, 40.26], [-3.17, 1.28, 39.92], [-4.35, 1.57, 39.81], [-5.51, 1.91, 39.7], [-1.02, -2.17, 39.31], [-3.47, -7.94, 39.12], [-1.15, -1.42, 37.76], [-0.22, -0.0, 37.58], [-7.77, -4.51, 37.22], [-6.65, -4.98, 37.09], [-3.97, -1.02, 36.96], [-2.43, -1.7, 36.61], [-4.12, -7.74, 36.41], [-1.83, -1.2, 35.07], [-1.65, 0.47, 34.87], [-3.21, 1.11, 34.51], [-4.34, 1.53, 34.35], [-5.45, 2.01, 34.24], [-0.99, -2.17, 33.9], [-3.45, -7.95, 33.72], [-1.15, -1.42, 32.35], [-0.22, -0.0, 32.16], [-7.77, -4.51, 31.8], [-6.65, -4.98, 31.68], [-3.97, -1.02, 31.55], [-2.43, -1.7, 31.2], [-4.12, -7.74, 30.99], [-1.83, -1.22, 29.64], [-1.64, 0.46, 29.47], [-3.17, 1.2, 29.21], [-4.35, 1.46, 29.11], [-5.52, 1.77, 29.03], [-0.97, -2.24, 28.55], [-3.43, -7.95, 28.34], [-1.0, -1.5, 26.97], [-6.09, 4.2, 26.94], [-7.51, -4.92, 27.06], [-6.52, -5.57, 26.84], [-3.8, -0.94, 26.53], [-2.28, -1.71, 25.81], [-3.38, -7.88, 25.57], [-2.61, -5.82, 43.19], [-1.69, -4.64, 42.59], [-6.17, -0.28, 42.51], [-5.02, -0.69, 42.47], [-5.4, -5.35, 42.42], [-3.84, -6.06, 42.08], [-2.53, -3.38, 41.8], [-3.4, -5.53, 40.45], [-3.22, -3.85, 40.26], [-4.71, -3.07, 39.92], [-5.89, -2.78, 39.81], [-7.04, -2.44, 39.7], [-2.55, -6.52, 39.31], [-1.94, -3.59, 39.12], [-2.69, -5.78, 37.76], [-1.76, -4.35, 37.58], [-6.23, -0.16, 37.22], [-5.11, -0.63, 37.09], [-5.5, -5.37, 36.96], [-3.96, -6.05, 36.61], [-2.58, -3.39, 36.41], [-3.37, -5.55, 35.07], [-3.19, -3.88, 34.87], [-4.75, -3.24, 34.51], [-5.88, -2.82, 34.35], [-6.99, -2.34, 34.24], [-2.53, -6.52, 33.9], [-1.91, -3.6, 33.72], [-2.69, -5.78, 32.35], [-1.76, -4.35, 32.16], [-6.23, -0.16, 31.8], [-5.11, -0.63, 31.68], [-5.5, -5.37, 31.55], [-3.96, -6.05, 31.2], [-2.58, -3.39, 30.99], [-3.39, -5.55, 29.65], [-3.19, -3.87, 29.45], [-4.7, -3.11, 29.06], [-5.86, -2.78, 28.96], [-7.01, -2.38, 28.84], [-2.54, -6.5, 28.5], [-1.9, -3.64, 28.3], [-2.72, -5.74, 26.94], [-1.75, -4.37, 26.74], [-6.1, -0.14, 26.19], [-4.94, -0.58, 26.47], [-5.5, -6.21, 26.68], [-3.99, -6.3, 25.85], [-2.52, -3.38, 25.55]], "relaxed_positions_A": [[-4.62, -2.4, 7.45], [-6.15, -3.22, 7.21], [-6.15, -4.35, 8.68], [-4.62, -1.06, 8.72], [-4.62, -2.18, 10.29], [-6.15, -3.27, 10.26], [-6.15, -4.35, 11.81], [-4.62, -1.08, 11.81], [-4.61, -2.18, 13.34], [-6.15, -3.26, 13.34], [-6.15, -4.35, 14.88], [-4.61, -1.09, 14.88], [-4.61, -2.18, 16.42], [-6.15, -3.26, 16.42], [-6.15, -4.35, 17.96], [-4.61, -1.09, 17.96], [-4.61, -2.18, 19.49], [-6.15, -3.27, 19.5], [-6.16, -4.37, 21.02], [-4.62, -1.09, 21.01], [-4.6, -2.21, 22.55], [-6.13, -3.29, 22.58], [-6.16, -4.56, 23.93], [-4.6, -1.08, 23.95], [-4.62, 1.95, 7.45], [-6.15, 1.13, 7.21], [-6.15, 0.0, 8.68], [-7.69, -5.41, 8.72], [-4.62, 2.17, 10.29], [-6.15, 1.08, 10.26], [-6.15, 0.0, 11.81], [-7.69, -5.43, 11.81], [-4.61, 2.18, 13.34], [-6.15, 1.09, 13.34], [-6.15, 0.0, 14.88], [-4.61, 3.26, 14.88], [-4.61, 2.18, 16.42], [-6.15, 1.09, 16.42], [-6.15, 0.0, 17.96], [-7.69, -5.44, 17.96], [-4.63, 2.18, 19.5], [-6.16, 1.09, 19.52], [-6.16, -0.01, 21.07], [-4.63, 3.26, 21.04], [-4.65, 2.22, 22.64], [-6.16, 1.11, 22.68], [-6.17, -0.25, 24.04], [-7.71, -5.39, 24.12], [-1.54, -2.4, 7.45], [-3.08, -3.22, 7.21], [-3.08, -4.35, 8.68], [-1.54, -1.06, 8.72], [-1.54, -2.18, 10.29], [-3.08, -3.27, 10.26], [-3.08, -4.35, 11.81], [-1.54, -1.08, 11.81], [-1.54, -2.18, 13.34], [-3.08, -3.26, 13.34], [-3.08, -4.35, 14.88], [-1.54, -1.09, 14.88], [-1.54, -2.18, 16.42], [-3.08, -3.26, 16.42], [-3.08, -4.35, 17.96], [-1.54, -1.09, 17.96], [-1.54, -2.17, 19.51], [-3.07, -3.26, 19.5], [-3.05, -4.36, 21.03], [-1.54, -1.08, 21.06], [-1.56, -2.18, 22.6], [-3.06, -3.26, 22.56], [-2.91, -4.31, 24.09], [-1.66, -1.03, 24.15], [-4.62, -6.75, 7.45], [-3.08, 1.13, 7.21], [-3.08, 0.0, 8.68], [-4.62, -5.41, 8.72], [-4.62, -6.53, 10.29], [-3.08, 1.08, 10.26], [-3.08, 0.0, 11.81], [-4.62, -5.43, 11.81], [-4.61, -6.53, 13.34], [-3.08, 1.09, 13.34], [-3.08, 0.0, 14.88], [-4.61, -5.44, 14.88], [-4.61, -6.53, 16.42], [-3.08, 1.09, 16.42], [-3.08, 0.0, 17.96], [-4.61, -5.44, 17.96], [-4.61, -6.52, 19.5], [-3.08, 1.1, 19.49], [-3.08, 0.01, 21.0], [-4.6, -5.43, 21.05], [-4.56, -6.49, 22.61], [-3.07, 1.2, 22.55], [-3.16, -0.14, 23.73], [-4.48, -5.37, 24.24], [-7.69, -2.4, 7.45], [-3.08, -7.57, 7.21], [-3.08, -8.7, 8.68], [-7.69, -1.06, 8.72], [-7.69, -2.18, 10.29], [-3.08, -7.62, 10.26], [-3.08, -8.7, 11.81], [-7.69, -1.08, 11.81], [-7.69, -2.18, 13.34], [-3.08, -7.61, 13.34], [-9.23, -4.35, 14.88], [-7.69, -1.09, 14.88], [-7.69, -2.18, 16.42], [-3.08, -7.61, 16.42], [0.0, 0.0, 17.96], [-7.69, -1.09, 17.96], [-7.69, -2.18, 19.5], [-3.08, -7.61, 19.5], [-0.01, 0.01, 21.04], [-7.68, -1.12, 21.04], [-7.69, -2.21, 22.62], [-3.1, -7.62, 22.59], [-0.03, -0.03, 24.11], [-7.7, -1.13, 24.05], [-1.08, -1.48, 43.2], [-0.16, -0.29, 42.6], [-7.72, -4.63, 42.53], [-6.57, -5.04, 42.49], [-3.87, -1.0, 42.43], [-2.31, -1.71, 42.1], [-4.08, -7.73, 41.82], [-1.87, -1.19, 40.47], [-1.69, 0.5, 40.28], [-3.18, 1.28, 39.94], [-4.36, 1.57, 39.83], [-5.52, 1.91, 39.72], [-1.03, -2.17, 39.33], [-3.48, -7.95, 39.14], [-1.16, -1.43, 37.78], [-0.23, -0.0, 37.59], [-7.77, -4.52, 37.23], [-6.66, -4.98, 37.11], [-3.97, -1.03, 36.98], [-2.44, -1.71, 36.63], [-4.13, -7.74, 36.42], [-1.84, -1.21, 35.09], [-1.66, 0.47, 34.88], [-3.22, 1.1, 34.52], [-4.35, 1.53, 34.36], [-5.46, 2.01, 34.26], [-1.0, -2.18, 33.92], [-3.45, -7.95, 33.74], [-1.16, -1.43, 32.36], [-0.23, -0.0, 32.18], [-7.77, -4.52, 31.82], [-6.66, -4.98, 31.69], [-3.97, -1.03, 31.57], [-2.44, -1.71, 31.22], [-4.13, -7.74, 31.01], [-1.84, -1.22, 29.66], [-1.65, 0.46, 29.48], [-3.17, 1.2, 29.24], [-4.35, 1.45, 29.15], [-5.53, 1.74, 29.08], [-0.97, -2.25, 28.57], [-3.43, -7.96, 28.37], [-0.98, -1.51, 26.99], [-6.08, 4.2, 26.96], [-7.5, -4.92, 27.12], [-6.5, -5.56, 26.88], [-3.76, -0.87, 26.55], [-2.26, -1.72, 25.82], [-3.37, -7.89, 25.59], [-2.62, -5.83, 43.2], [-1.69, -4.64, 42.6], [-6.18, -0.28, 42.53], [-5.03, -0.69, 42.49], [-5.41, -5.35, 42.43], [-3.85, -6.06, 42.1], [-2.54, -3.38, 41.82], [-3.4, -5.54, 40.47], [-3.23, -3.85, 40.28], [-4.72, -3.07, 39.94], [-5.9, -2.79, 39.83], [-7.05, -2.44, 39.72], [-2.56, -6.52, 39.33], [-1.94, -3.6, 39.14], [-2.7, -5.78, 37.78], [-1.77, -4.35, 37.59], [-6.24, -0.17, 37.23], [-5.12, -0.63, 37.11], [-5.51, -5.38, 36.98], [-3.97, -6.06, 36.63], [-2.59, -3.39, 36.42], [-3.38, -5.56, 35.09], [-3.2, -3.88, 34.88], [-4.76, -3.25, 34.52], [-5.88, -2.82, 34.36], [-7.0, -2.34, 34.26], [-2.54, -6.53, 33.92], [-1.92, -3.6, 33.74], [-2.7, -5.78, 32.36], [-1.77, -4.35, 32.18], [-6.24, -0.17, 31.82], [-5.12, -0.63, 31.69], [-5.51, -5.38, 31.57], [-3.97, -6.06, 31.22], [-2.59, -3.39, 31.01], [-3.4, -5.55, 29.67], [-3.2, -3.87, 29.46], [-4.7, -3.1, 29.08], [-5.87, -2.76, 28.98], [-7.01, -2.37, 28.88], [-2.54, -6.5, 28.52], [-1.91, -3.65, 28.32], [-2.71, -5.74, 26.97], [-1.73, -4.38, 26.75], [-6.09, -0.15, 26.27], [-4.92, -0.56, 26.52], [-5.48, -6.21, 26.72], [-3.98, -6.3, 25.86], [-2.5, -3.39, 25.56]], "largest_force_eV_per_A": 0.073}, "notes_on_the_results": {"warnings": ["Alone, the slab of SiC has states deep in its gap, as a face that isn't fully reconstructed does. Its bare levels, the dipole and the work may therefore be far from a real surface's, and so may the line-up where the crystals hardly bond."]}, "run_times": ["structure search with the learned potential PET-MAD and D3 (218 atoms): 509 s on 16 vCPUs (Intel Xeon).", "r²SCAN+rVV10 potentials and edges of a bulk crystal in our DFT code, 2 runs (2 to 14 atoms): 5 to 6 s each on 16 vCPUs (AMD EPYC, Intel Xeon).", "HSE06 band edges of a bulk crystal in our DFT code, 2 runs (2 to 14 atoms): 8 to 16 s each on 16 vCPUs (AMD EPYC, Intel Xeon).", "r²SCAN+rVV10 relaxation of a slab in our DFT code, 3 runs (98 to 218 atoms): 42 to 356 s each on 16 vCPUs (AMD EPYC).", "r²SCAN+rVV10 single point of a slab in our DFT code, 3 runs (98 to 218 atoms): 56 to 241 s each on 16 vCPUs (AMD EPYC)."]}